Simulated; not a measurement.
{"material": "I4mm BaSrTi₂O₆(110) [perovskite (100)] on P4/nmm PrOBr(001)", "family": "junctions of semiconductors and insulators", "design": {"substrate": "PrOBr", "film": "BaSrTi2O6", "fit": 1}, "method": "One abrupt interface between two stoichiometric slabs in vacuum, at 0 K, with the film strained to the substrate. Indices are on the axes of each space group's standard setting. Each crystal was relaxed beforehand in r²SCAN+rVV10 in VASP. The learned potential PET-MAD ranked its faces and endings, and with D3 chose the arrangement, and but for magnetic metals and some other magnets set the film's thinning and inner displacements and each slab's far face, which DFT holds as they are. r²SCAN+rVV10 in our DFT code (PAW, 480 eV, dipole correction) relaxed up to 6 Å on each side of the interface, and the same atoms of each slab alone, for up to three pairs of endings. The values are those of the pair with the highest work of separation less the cost of its two cuts, which is the potential's less what the bare slabs gain in DFT. Band edges are those of the unstrained bulk crystals in HSE06, plus any spin–orbit shift from r²SCAN in VASP, lined up by the atoms' potentials in each slab's middle, and followed to the interface along any field there.", "check_against_measurements": {"summary": "The valence offsets were compared with published measurements on 103 pairs, whatever face was measured, and the conduction offsets on 40, many of them derived from measured gaps. They were 0.91 and 0.93 eV off (root mean square). Half of the valence offsets were within 0.38 eV, but 19 missed by over 1 eV, and the worst by 3.9 eV. Sorted afterwards, those with a face that is said to be made neutral by a partly filled plane, or with a warning of a field, did no better than predicting no change, and those with a gap of over 6 eV were about 1.2 eV off. The work and the dipole are unchecked. About a fifth of the library was added after this comparison: most of its magnets, ordered alloys and semimetals, every crystal of over 24 atoms, and those with Pr, Nd or a noble gas.", "properties": {"valence offset": {"bar": "missed, with a mean error in a change of 0.92 eV, against a bar of 0.35 and 1.76 for predicting no change", "least_change_taken_as_resolved": "0.95 eV"}, "conduction offset": {"bar": "missed, with a mean error in a change of 0.70 eV, against a bar of 0.35 and 1.42 for predicting no change", "least_change_taken_as_resolved": "0.95 eV"}}}, "known_limit": "Our DFT code often warns that a k-mesh, which is shifted off Γ, lacks the crystal's symmetry. For 107 bulk crystals with that warning, the HSE06 gaps were within 0.1 eV of VASP's. Its effect on the slabs is untested.", "warnings": ["The 4f electrons of Pr are held in the core, as for a trivalent atom, by pslibrary's PAW files with an added f projector that was set by agreement with VASP.", "In real PrOBr, 4f levels can lie inside this gap, which may then be narrower by over 1 eV, with a higher valence edge, and neither code has them.", "BaSrTi₂O₆ is a small ordered cell, which stands for a crystal whose mixed atoms are usually disordered. Its gap and band edges may differ from a random one's by a few tenths of an eV.", "Nothing tests how far the two crystals would react in time, or whether this interface could be grown. Other faces, endings or oxygen contents can give very different values."], "substrate": {"formula": "PrOBr", "space_group": "P4/nmm", "lattice_lengths_A": [4.102, 4.102, 7.367], "face": "(001)", "cells_in_the_ending": 1, "outer_planes_before_relaxing": "Br, Pr at 1.5 Å, O₂ at 2.7 Å", "on_the_relaxed_bare_face": "each element's outermost atom lies at a depth of 0.0 Å for Br, 1.6 Å for Pr and 2.8 Å for O", "hse06_gap_eV": 5.38, "r2scan_rvv10_gap_without_spin_orbit_coupling_eV": 4.8, "spin_orbit_coupling_included": true, "bare_ionisation_energy_eV": 7.69, "bare_electron_affinity_eV": 2.32}, "film": {"formula": "BaSrTi2O6", "space_group": "I4mm", "lattice_lengths_A": [5.577, 5.577, 7.928], "face": "(110)", "cells_in_the_ending": 1, "outer_planes_before_relaxing": "Ti₂O₄, BaSrO₂ at 2.0 Å", "on_the_relaxed_bare_face": "each element's outermost atom lies at a depth of 0.0 Å for O, 0.1 Å for Ti, 1.7 Å for Sr and 1.8 Å for Ba", "note": "The lattice lengths are the unstrained crystal's, and the bare levels the strained film's.", "hse06_gap_eV": 3.31, "r2scan_rvv10_gap_without_spin_orbit_coupling_eV": 2.23, "spin_orbit_coupling_included": true, "bare_ionisation_energy_eV": 7.1, "bare_electron_affinity_eV": 3.8}, "fit": "1 cell of BaSrTi₂O₆(110) on 2 of PrOBr(001), with [1-1-1] along [110], in 33.7 Å² and 86 atoms; the film is strained by +4.0% and +3.5% in the plane and −2.1% along its normal", "values": {"valence_offset_eV": 1.49, "conduction_offset_eV": -0.58, "work_of_separation_J_per_m2": 0.53, "shortest_distance_across_A": 2.82, "interface_dipole_eV": 0.9, "alignment": "straddling (type I), with the lower conduction edge in BaSrTi₂O₆ and the higher valence edge in BaSrTi₂O₆"}, "standard_errors": {}, "definitions": {"valence_offset_eV": "The film's valence edge less the substrate's.", "conduction_offset_eV": "The film's conduction edge less the substrate's.", "work_of_separation_J_per_m2": "The energy to part the interface into two relaxed slabs, with the film still strained.", "shortest_distance_across_A": "The shortest distance between an atom of the substrate and one of the film.", "interface_dipole_eV": "How far joining raises the film's levels against the substrate's, from where a common vacuum level puts them."}, "search": ["the learned potential PET-MAD, with D3's dispersion, relaxed 32 placings of 2 pairs of endings, and has a work of separation of 0.65 J/m² for this one", "PrOBr ends, before relaxing and in one cell of its face, in Br, Pr at 1.5 Å, O₂ at 2.7 Å", "BaSrTi₂O₆ ends, before relaxing and in one cell of its face, in Ti₂O₄, BaSrO₂ at 2.0 Å", "BaSrTi₂O₆'s indices are on its ordered cell's axes, and its (110) is the (100) face of its parent perovskite", "the potential has no spin, and was given La in place of Pr"], "other_endings": ["in the same DFT with BaSrTi₂O₆ ending in BaSrO₂, Ti₂O₄ at 2.0 Å, which ranks 0.20 J/m² behind: valence offset +3.16 eV, conduction offset +1.09 eV, dipole −0.18 eV and work of separation 0.32 J/m², with a bare ionisation energy of 4.35 eV for BaSrTi₂O₆ and Ba–Br nearest across (its joined cell's furthest atom, of Sr, moved 0.33 Å)"], "bonding": "shortest distance across 2.82 Å (Ti–Br, the film's atom first); contacts within 1.17 times their covalent radii and 0.7 Å of both atoms' shortest: Ti–Br 5.9 per nm² at 2.82 Å", "structure": {"cell_A": [[4.102, 4.102, 0.0], [-4.102, 4.102, 0.0], [0.0, 0.0, 53.76]], "symbols": "Br Pr O O Pr Br Br Pr O O Pr Br Br Pr O O Pr Br Br Pr O O Pr Br Br Pr O O Pr Br Br Pr O O Pr Br Ba Sr O O O Ti Ti O O O Ba Sr O O O Ti Ti O O O Ba Sr O O O Ti Ti O O O Ba Sr O O O Ti Ti O O O Ba Sr O O O Ti Ti O O O", "substrate_atoms": 36, "positions_from_the_learned_potential_A": [[-2.05, 4.1, 6.75], [0.0, 2.05, 8.36], [-4.1, 4.1, 9.57], [-2.05, 6.15, 9.57], [-2.05, 4.1, 10.79], [0.0, 2.05, 12.3], [-2.05, 4.1, 14.31], [0.0, 2.05, 15.8], [0.0, 0.0, 16.99], [2.05, 2.05, 16.99], [-2.05, 4.1, 18.17], [0.0, 2.05, 19.66], [-2.05, 4.1, 21.68], [0.0, 2.05, 23.16], [-4.1, 4.1, 24.4], [-2.05, 6.15, 24.39], [-2.05, 4.1, 25.6], [0.01, 2.06, 27.08], [2.05, 4.1, 6.75], [0.0, 6.15, 8.36], [0.01, 4.1, 9.57], [-2.05, 2.05, 9.57], [2.05, 4.1, 10.79], [0.0, 6.15, 12.3], [2.05, 4.1, 14.31], [0.0, 6.15, 15.8], [0.0, 4.1, 16.99], [-2.05, 2.05, 16.99], [2.05, 4.1, 18.17], [0.0, 6.15, 19.66], [2.05, 4.1, 21.68], [0.0, 6.15, 23.16], [0.01, 4.1, 24.4], [-2.05, 2.05, 24.4], [2.06, 4.11, 25.59], [0.0, 6.15, 27.09], [1.77, 3.82, 46.98], [-2.36, 3.75, 46.7], [-0.2, 1.9, 47.01], [-0.05, 6.08, 47.0], [1.91, 5.92, 45.07], [-0.32, 1.73, 45.15], [-0.32, 5.83, 45.16], [3.88, 3.96, 45.1], [-0.21, 3.96, 45.15], [-2.19, 5.93, 45.18], [-2.31, 3.84, 43.14], [1.75, 3.79, 43.16], [-0.18, 6.0, 43.18], [-0.08, 1.95, 43.17], [-2.16, 5.96, 41.25], [-0.32, 5.83, 41.26], [-0.32, 1.73, 41.26], [-0.18, 3.98, 41.27], [3.93, 3.98, 41.26], [1.94, 5.96, 41.28], [1.8, 3.85, 39.33], [-2.34, 3.79, 39.33], [-0.17, 1.91, 39.33], [-0.11, 6.04, 39.33], [1.94, 5.96, 37.39], [-0.32, 1.73, 37.4], [-0.32, 5.83, 37.4], [3.93, 3.98, 37.41], [-0.17, 3.98, 37.4], [-2.16, 5.96, 37.42], [-2.31, 3.85, 35.47], [1.76, 3.79, 35.48], [-0.17, 6.01, 35.47], [-0.11, 1.93, 35.47], [-2.16, 5.97, 33.55], [-0.33, 5.82, 33.56], [-0.34, 1.71, 33.56], [-0.19, 3.99, 33.57], [3.91, 3.99, 33.56], [1.94, 5.94, 33.58], [1.79, 3.83, 31.56], [-2.36, 3.8, 31.45], [-0.17, 1.9, 31.64], [-0.1, 6.04, 31.64], [1.97, 5.99, 29.71], [-0.34, 1.71, 29.79], [-0.35, 5.8, 29.79], [3.94, 4.03, 29.72], [-0.21, 4.01, 29.73], [-2.14, 5.94, 29.74]], "relaxed_positions_A": [[-2.05, 4.1, 6.75], [0.0, 2.05, 8.36], [-4.1, 4.1, 9.57], [-2.05, 6.15, 9.57], [-2.05, 4.1, 10.79], [0.0, 2.05, 12.3], [-2.05, 4.1, 14.31], [0.0, 2.05, 15.8], [0.0, 0.0, 16.99], [2.05, 2.05, 16.99], [-2.05, 4.1, 18.17], [0.0, 2.05, 19.66], [-2.05, 4.1, 21.68], [-0.0, 2.05, 23.17], [-4.1, 4.1, 24.36], [-2.05, 6.15, 24.36], [-2.05, 4.1, 25.55], [0.0, 2.05, 27.04], [2.05, 4.1, 6.75], [0.0, 6.15, 8.36], [0.01, 4.1, 9.57], [-2.05, 2.05, 9.57], [2.05, 4.1, 10.79], [0.0, 6.15, 12.3], [2.05, 4.1, 14.31], [0.0, 6.15, 15.8], [0.0, 4.1, 16.99], [-2.05, 2.05, 16.99], [2.05, 4.1, 18.17], [0.0, 6.15, 19.66], [2.05, 4.1, 21.68], [-0.0, 6.15, 23.17], [-0.0, 4.1, 24.36], [-2.05, 2.05, 24.36], [2.05, 4.1, 25.55], [-0.01, 6.15, 27.05], [1.77, 3.82, 47.0], [-2.37, 3.74, 46.73], [-0.21, 1.89, 47.03], [-0.06, 6.07, 47.02], [1.9, 5.92, 45.09], [-0.32, 1.72, 45.17], [-0.32, 5.83, 45.18], [3.88, 3.95, 45.12], [-0.21, 3.95, 45.17], [-2.2, 5.93, 45.2], [-2.31, 3.83, 43.16], [1.74, 3.78, 43.18], [-0.18, 6.0, 43.2], [-0.08, 1.95, 43.19], [-2.17, 5.95, 41.27], [-0.33, 5.82, 41.28], [-0.33, 1.72, 41.28], [-0.18, 3.98, 41.29], [3.92, 3.98, 41.28], [1.93, 5.95, 41.3], [1.79, 3.84, 39.36], [-2.35, 3.79, 39.36], [-0.18, 1.9, 39.36], [-0.11, 6.03, 39.36], [1.93, 5.95, 37.41], [-0.33, 1.72, 37.42], [-0.33, 5.82, 37.43], [3.92, 3.98, 37.43], [-0.18, 3.98, 37.42], [-2.17, 5.95, 37.44], [-2.31, 3.84, 35.5], [1.76, 3.79, 35.5], [-0.18, 6.01, 35.5], [-0.11, 1.93, 35.5], [-2.17, 5.96, 33.57], [-0.33, 5.81, 33.59], [-0.34, 1.71, 33.6], [-0.18, 3.98, 33.58], [3.9, 3.98, 33.58], [1.93, 5.95, 33.59], [1.8, 3.85, 31.58], [-2.35, 3.8, 31.49], [-0.16, 1.9, 31.65], [-0.1, 6.04, 31.65], [1.97, 6.0, 29.73], [-0.33, 1.72, 29.82], [-0.34, 5.81, 29.82], [3.95, 4.03, 29.74], [-0.2, 4.02, 29.75], [-2.13, 5.95, 29.76]], "largest_force_eV_per_A": 0.038}, "notes_on_the_results": {"warnings": ["In the slab of BaSrTi₂O₆, the elements' potentials have shifted from the bulk's by amounts that differ by 0.59 eV, and their mean places its edges."]}, "run_times": ["structure search with the learned potential PET-MAD and D3 (86 atoms): 176 s on 16 vCPUs (AMD EPYC).", "r²SCAN+rVV10 potentials and edges of a bulk crystal in our DFT code, 2 runs (6 to 10 atoms): 10 to 11 s each on 16 vCPUs (AMD EPYC).", "HSE06 band edges of a bulk crystal in our DFT code (6 atoms): 23 s on 16 vCPUs (AMD EPYC).", "HSE06 band edges of a bulk crystal in our DFT code (10 atoms): 11 s on 16 vCPUs (AMD EPYC).", "r²SCAN+rVV10 relaxation of a slab in our DFT code, 5 runs (36 to 86 atoms): 39 to 557 s each on 16 vCPUs (AMD EPYC).", "r²SCAN+rVV10 single point of a slab in our DFT code, 5 runs (36 to 86 atoms): 13 to 89 s each on 16 vCPUs (AMD EPYC)."]}